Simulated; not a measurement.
{"formula": "Fr2AsBr5", "space_group": "I4mm", "property": "effective masses", "method": {"name": "r²SCAN+rVV10 without spin–orbit coupling or phonons, as the bare bands' conductivity masses, averaged over each edge's carriers at 300 K", "program": "The DFT code and BoltzTraP2 26.3.1", "known_error": "In our tests against HSE06 with spin–orbit coupling, r²SCAN's mean masses were 8% off for the electrons of 12 semiconductors and 13% off for the holes of nine, which were mostly too light."}, "notes": ["A carrier's mass is the harmonic mean over directions.", "The distance to the next band is the least at one k-point, among the states within 0.1 eV of the edge.", "Spin–orbit coupling on its heavy atoms can change the masses markedly.", "Values are capped at 50 mₑ. A heavier mass is only rough, and the interpolation's noise can make it far too light.", "Coordinates of k are in the reciprocal axes of the conventional cell.", "The remaining notes are on the crystal's structure and ground state.", "Nearly all the compounds of Fr from which the hull is built are copies of like elements' compounds, so a missing competing phase is likelier than usual.", "The gap of a halide in r²SCAN+rVV10 is typically 25 to 35% too narrow, by our tests."], "structure": {"cell": {"a": 7.994, "c": 9.939}, "sites": [["Fr", "4b", 0, 0.5, 0], ["As", "2a", 0, 0, 0.2336], ["Br", "2a", 0, 0, 0.9948], ["Br", "8c", 0.2353, 0.2353, 0.25]], "relaxed_in": "r²SCAN+rVV10", "starting_structure": "a guess, made by putting other elements into another crystal's structure, with its cell estimated from like compounds, by learned potentials and a fit to DFT's volumes"}, "values": {"electron_mass_mₑ": 0.93, "electron_masses_by_direction_mₑ": {"in the ab plane": 0.83, "along c": 1.2}, "electron_density_of_states_mass_mₑ": 2.3, "effective_density_of_conduction_states_at_300_K_per_cm3": 9e+19, "conduction_bottom_at": "zone-boundary point k = (0.5, 0, 0.5)", "distance_to_the_next_conduction_band_eV": 0.5, "hole_mass_mₑ": 2.2, "hole_masses_by_direction_mₑ": {"in the ab plane": 1.5, "along c": "over 50"}, "hole_density_of_states_mass_mₑ": 5.0, "effective_density_of_valence_states_at_300_K_per_cm3": 2.8e+20, "valence_top_at": "zone-boundary point k = (0.5, 0.5, 0.5)", "distance_to_the_next_valence_band_eV": 0.63}, "ground_state": {"method": "r²SCAN+rVV10", "program": "dft", "energy_above_hull_meV_per_atom": 43, "magnetic_order": "none"}, "notes_on_the_results": {"notes": ["Holes, whose edge lies at the zone-boundary point k = (0.5, 0.5, 0.5): 1.46 mₑ in the ab plane and 130 along c, with a harmonic mean of 2.17. Their density-of-states mass, with all bands and valleys, is 4.97 mₑ. At the edge's own wavevector, the next band lies 0.94 eV lower. Among the states within 0.1 eV of the edge, that vertical distance falls to about 0.63 eV."]}, "run_times": {"this_property": ["r²SCAN+rVV10 single point with band energies (8 atoms, 3×3×3 k-mesh, bands at 27 k-points): 21 s on 4 vCPUs (AMD EPYC).", "r²SCAN+rVV10 single point with band energies, 4 runs (8 atoms, 3×3×3 k-mesh): from 17 s (bands at 256 k-points) to 61 s (bands at 320 k-points) on 16 vCPUs, summing to 2.0 min.", "BoltzTraP2, band interpolation and Boltzmann transport (8 atoms, 2 bands, 406 irreducible k-points): 3 s on 4 vCPUs (AMD EPYC).", "Together these used 34 vCPU-minutes."]}}